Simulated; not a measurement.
{"property": "segregation of a dopant, solute or vacancy to a planar fault", "host": "GaSb", "host_structure": "zinc-blende", "fault": "coherent twin boundary on (1 1 1)", "guest": "Se on a site of Sb, at a charge of +1", "series": ["Guests on sites of Sb at the coherent twin boundary on (1 1 1) in zinc-blende GaSb"], "definition": "A segregation energy is that of the cell with the guest at a site, less that with it at the reference, 8.4 Å from the fault's middle. A negative one means that the fault binds the guest. The twin is a rotated one, which keeps the crystal's polarity. The cell has a uniform background of opposite charge, and no free carriers. The record is for this charge alone, which needn't be the stable one. The fault is polar: in r²SCAN an electron's potential energy steps by −0.009 eV across it, as the height rises towards the cation face. So a positive guest lies 0.009 eV higher anywhere above the fault, until free carriers screen the step. Its energies are shifted to count from the crystal on the other side, with the repeated cell's own field taken out. Every method takes r²SCAN's step, so they agree more than they otherwise would.", "method": "r²SCAN, with plane waves and PAW, in a fixed periodic cell of 240 sites, in which the faults lie 18 Å apart and the guest 15.0 Å from its images. The learned potential PET-MAD, which knows no charge, relaxed 20 starts, with the guest or its neighbours pushed off each site. r²SCAN relaxed every atom, from each ideal site, shaken and without symmetry. The plane waves faded out smoothly about a cutoff of 450 eV, with Gaussian smearing of 0.01 eV, and energies are taken to zero width. The k-mesh was 2×2×1, shifted off Γ. The DFT code's search for lower electronic states ran on each final structure, and included magnetic ones. HSE06 and PBEsol repeated the main sites as single points on r²SCAN's structures, at 300 and 300 eV. The structures were scaled by 0.997 for PBEsol, which brings the pure host to that functional's own volume. There is no spin–orbit coupling, and no vibration or temperature. Neighbours are listed out to 3.24 Å, or to 1.22 times the nearest one's distance if that is more.", "known_errors": "No segregation energy has been checked against a measurement. Wider or longer cells moved ten guests' energies by 0.003 eV (3%) on average, and at most by 0.019. A search with about three times the starts, and harder shakes, changed one of 32 cases drawn at random by over 0.01 eV: an interstitial H, by 0.08. None of those guests had a lone pair.", "segregation_energy_on_the_site_nearest_the_fault's_middle_eV": {"r2SCAN": -0.014, "HSE06": -0.012, "PBEsol": -0.018}, "agreement": "The methods agree on the sign. They span 0.006, or 41% of their mean size.", "sites": [{"height_ang": 1.34, "segregation_energy_eV": {"r2SCAN": -0.014, "HSE06": -0.012, "PBEsol": -0.018}, "r2SCAN": {"without_the_guest": {"stacking": "hexagonal", "neighbours_ang": "3 Ga at 2.656, 1 Ga at 2.672", "bader_charge_e": -0.38}, "neighbours_ang": "3 Ga at 2.634, 1 Ga at 2.658", "move_off_the_site_ang": 0.01, "bader_charge_e": -0.8, "gap_on_a_mesh_that_misses_the_band_edges_eV": 0.84}}, {"height_ang": -2.22, "segregation_energy_eV": {"r2SCAN": -0.007, "HSE06": -0.004, "PBEsol": -0.008}, "r2SCAN": {"without_the_guest": {"stacking": "cubic", "neighbours_ang": "4 Ga at 2.656", "bader_charge_e": -0.38}, "neighbours_ang": "4 Ga at 2.634", "move_off_the_site_ang": 0.0, "bader_charge_e": -0.8, "gap_on_a_mesh_that_misses_the_band_edges_eV": 0.82}}, {"height_ang": 4.88, "segregation_energy_eV": {"r2SCAN": 0.013}, "r2SCAN": {"without_the_guest": {"stacking": "cubic", "neighbours_ang": "4 Ga at 2.654", "bader_charge_e": -0.38}, "neighbours_ang": "1 Ga at 2.626, 3 Ga at 2.637", "move_off_the_site_ang": 0.0, "bader_charge_e": -0.79, "gap_on_a_mesh_that_misses_the_band_edges_eV": 0.86}}, {"height_ang": -5.76, "segregation_energy_eV": {"r2SCAN": -0.002}, "r2SCAN": {"without_the_guest": {"stacking": "cubic", "neighbours_ang": "4 Ga at 2.655", "bader_charge_e": -0.38}, "neighbours_ang": "4 Ga at 2.635", "move_off_the_site_ang": 0.0, "bader_charge_e": -0.79, "gap_on_a_mesh_that_misses_the_band_edges_eV": 0.86}}, {"height_ang": 8.42, "role": "the reference", "stands_at_eV": 0.008, "r2SCAN": {"without_the_guest": {"stacking": "cubic", "neighbours_ang": "4 Ga at 2.655", "bader_charge_e": -0.38}, "neighbours_ang": "4 Ga at 2.635", "move_off_the_site_ang": 0.0, "bader_charge_e": -0.79, "gap_on_a_mesh_that_misses_the_band_edges_eV": 0.86}}], "clean_fault_r2SCAN": {"energy_mJ_per_m2": 21.5, "expansion_along_the_normal_ang": 0.014, "volume_for_each_site_ang3": 28.85}, "perfect_crystal_r2SCAN": {"space_group": "F-43m (216)", "unstrained_cell_to_which_the_indices_refer": {"a_ang": 6.132, "b_ang": 6.132, "c_ang": 6.132, "alpha": 90.0, "beta": 90.0, "gamma": 90.0}, "bulk_modulus_at_fixed_shape_and_sites_GPa": 54, "unstrained_gap_eV": 0.42}, "structures_r2SCAN": {"about": "The atoms are those nearest the guest, in Å from it, with z along the fault's normal.", "cell_ang": [[13.009, -7.511, 0.0], [0.0, 15.021, 0.0], [0.0, 0.0, 35.433]], "at_a_height_of_1.34_ang": ["Se 0.000 0.000 0.000", "Ga 2.151 1.242 0.875", "Ga -2.151 1.243 0.875", "Ga 0.000 -2.485 0.876", "Ga 0.002 0.001 -2.658", "Sb 0.001 -2.472 3.527", "Sb -2.140 1.237 3.527", "Sb 2.142 1.237 3.527", "Sb -2.176 -3.725 -0.021", "Sb -4.314 -0.022 -0.021", "Sb 2.139 3.748 -0.021", "Sb 4.315 -0.022 -0.021", "Sb 2.178 -3.725 -0.021", "Sb -2.138 3.748 -0.021", "Sb 0.001 -2.509 -3.534", "Sb -2.173 1.255 -3.534", "Sb 2.174 1.255 -3.534"], "at_the_reference": ["Se 0.000 0.000 0.000", "Ga 0.000 0.000 -2.632", "Ga 2.151 1.242 0.880", "Ga 0.000 -2.485 0.880", "Ga -2.152 1.243 0.880", "Sb 0.000 -2.472 3.534", "Sb -2.140 1.236 3.534", "Sb 2.141 1.236 3.534", "Sb -2.171 -1.254 -3.510", "Sb 2.172 -1.253 -3.510", "Sb 0.000 2.507 -3.510", "Sb -4.315 -0.019 -0.014", "Sb 2.142 3.747 -0.015", "Sb 4.316 -0.018 -0.015", "Sb -2.174 -3.728 -0.015", "Sb 2.175 -3.729 -0.015", "Sb -2.142 3.748 -0.015"]}, "run_times": ["r²SCAN relaxation of the perfect crystal, in the DFT code (2 atoms): 9 s on 8 vCPUs (AMD EPYC).", "r²SCAN relaxation of a fault, with single points of it and of the perfect crystal, in the DFT code, 2 runs (20 to 40 atoms): 244 to 371 s each on 16 vCPUs (AMD EPYC, Intel Xeon).", "a search of a guest's sites and forms on the learned potential PET-MAD (240 atoms): 98 s on 16 vCPUs (AMD EPYC).", "r²SCAN runs of the wide cell without a guest, in the DFT code, 2 runs (240 atoms): 89 to 748 s each on 16 vCPUs (Intel Xeon).", "r²SCAN relaxation and single point of a guest at one site, in the DFT code, 5 runs (240 atoms): 593 to 1,694 s each on 32 vCPUs (AMD EPYC, Intel Xeon).", "HSE06 single points on r²SCAN's structures, in the DFT code (240 atoms): 124 s on one H100.", "PBEsol search for the perfect crystal's volume, in the DFT code (2 atoms): 5 s on 8 vCPUs (AMD EPYC).", "PBEsol single points on r²SCAN's structures, in the DFT code, 3 runs (240 atoms): 511 to 730 s each on 16 vCPUs (AMD EPYC, Intel Xeon)."]}